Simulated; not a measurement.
{"property": "local vibrational modes of a defect", "host": "4H-SiC", "formula": "SiC", "defect": "S on a site of C paired with vanadium (V, which isn't a vacancy) on a site of Si", "symbol": "S_C–V_Si", "charge": "+3", "space_group_of_the_host": "P6_3mc", "series": ["Local modes of S on a site of C paired with another defect, in 4H-SiC", "Local modes of S_C–V_Si in 4H-SiC, by charge", "Local modes of S_C–V_Si(+3) across hosts"], "method": "Every value is calculated by DFT, and not measured, in the plane-wave PAW program VASP 6.6.1, and is in the meta-GGA r²SCAN unless it's under another method's name. The cell has 96 sites, on the lattice of r²SCAN in our DFT code, with one mean-value k-point, a cutoff of 500 eV and the PAW files C_GW_new, S_GW, Si and V_sv_GW. Its charge has a uniform background, and its forces no correction for that. Each run began with a rough one in PBEsol, from neutral atoms, whose mismatch in charge can set off a BRMIX warning there. The form and spin that it starts from were the lowest at this charge in HSE06, in a search of many sites, shapes and spins in our DFT code, on an earlier build, in which this charge is stable for some Fermi levels. That leaves out states whose carrier spreads into the host's bands. Such a search misses a lower form in about 4% of cases. r²SCAN relaxed that start, and moved the light atom (S#1) by ±0.02 Å along three axes. The other force constants began as the perfect supercell's in r²SCAN, with guessed springs for new bonds. Those that a local mode needs were then calculated, by further moves along it, until at least 95% of it lay along calculated moves. That analysis is by our own code. To compare methods, the screened hybrid HSE06 and the GGAs PBEsol and RPBE were each set to relax the defect in that cell, and to move one light atom there along its stiffest axis. All keep that one lattice. Each method's own would change its values. There is no dispersion term, spin–orbit coupling, temperature or zero-point expansion of the lattice.", "lab_check": "For modes of heavier atoms, r²SCAN passed a check against 45 measured lines in semiconductors, with none in an oxide. It found no mode for one. Its harmonic values of the rest were 2.0% off on average and 9% at worst, and its changes between defects in one host were 8% off, with the right sign in 269 of the 270 that were over 3%. HSE06 was about 2% off, and PBEsol and RPBE 3 to 4% too low. Over both H and heavier atoms, 45 isotope shifts were 4.6% off. Most of the measured lines were read in abstracts, reviews and tables, and no mode in a gap of the host's bands was among them.", "known_error": "In 95 defects in oxides, nitrides and other crystals with wide gaps, a cell of about twice this size changed local modes by 0.5% on average and 2.6% at most, but for one that relaxed otherwise. A 2×2×2 k-mesh changed those of about 120 defects by 0.2% on average and 3% at most. Harder PAW files at 950 eV changed 115 defects' modes by 0.5% on average and 7% at most. Moving every atom changed three defects' by at most 0.2%. A mode near a band's edge can count as local in one cell and not in another, and one can be missed if it's weakly localised, above all in a gap, or if it lies mostly on a displaced neighbour. Under 1,000 cm⁻¹ HSE06's values, which come from its forces, are now and then rough. ", "definitions": "A local mode here lies outside the perfect crystal's phonon bands (over 1% above their top, or in a gap and 2.5% clear of them), and has at least 30% of its kinetic energy on the light atoms and their neighbours. The defect's other atoms may have modes of their own, which are given apart, and only where they were calculated and lie over 2% above the bands. The point group is that of the atoms within about 3 Å of the defect, to 0.05 Å. Modes that it makes degenerate are given as one, at their mean, since the cell's shape and its k-points can split them, and can lower the point group too. Wavenumbers are harmonic unless they're called anharmonic, and are for each element's commonest isotope. Whether a mode shows in infrared absorption or Raman scattering isn't calculated. A light atom's force constants and own wavenumbers are with every other atom held, along its three principal axes, and aren't lines of a spectrum. Its quartiles are those of the wavenumbers among which its kinetic energy along that axis is shared once all atoms move. Inside the host's bands these are rough, since they rest mostly on the perfect crystal's force constants, and are no sharp lines. A small v is a vacancy.", "structure_in_r²SCAN": {"shape": "One S lies on a 4-fold site of C, with 3 Si at 2.19 Å and 1 V at 2.47 Å. One V lies 0.81 Å from a 4-fold site of Si, with 4 C at 1.90 to 2.19 Å, 1 S at 2.47 Å and 3 Si at 2.58 Å. Those two atoms are 2.47 Å apart.", "point_group": "C3v", "atoms_Å": {"S#1": "0.000 0.000 0.000", "Si#2": "-0.001 1.991 0.918", "Si#3": "-1.728 -0.995 0.916", "Si#4": "1.727 -0.997 0.916", "V#5": "0.000 -0.001 -2.469"}, "largest_force_left_eV/Å": 0.004}, "electrons_in_r²SCAN": {"net_spin_μB": 0, "least_gap_within_one_spin_at_the_k_point_eV": 1.57, "energies_of_other_net_spins_above_it_unrelaxed_eV": {"2 μB": 1.51}}, "top_of_the_host's_phonon_bands_in_r²SCAN": "956 cm⁻¹, from the force constants of a perfect cell of 160 sites. Those lack the long-range field of the longest longitudinal optical waves, which may lie higher, or in a gap. Without that field a gap among the optical bands can also close, and a mode in it then isn't listed.", "local_modes": "In r²SCAN none was found about S#1, whose motion is shared among the host's own modes, or only weakly localised.", "light_atoms_in_r²SCAN": [{"atom": "S#1", "neighbours_Å": {"Si#2": 2.193, "Si#4": 2.195, "Si#3": 2.195, "V#5": 2.469}, "principal_axes": [{"axis": "-0.12 -0.99 -0.02", "force_constant_eV/Å²": 19.0, "own_wavenumber_cm⁻¹": 401, "quartiles_cm⁻¹": [280, 370, 500]}, {"axis": "-0.99 0.12 -0.01", "force_constant_eV/Å²": 18.7, "own_wavenumber_cm⁻¹": 398, "quartiles_cm⁻¹": [270, 360, 490]}, {"axis": "-0.02 -0.01 1.00", "force_constant_eV/Å²": 14.5, "own_wavenumber_cm⁻¹": 351, "quartiles_cm⁻¹": [310, 320, 380]}]}], "own_wavenumber_of_S#1_along_its_stiffest_axis": {"by_method_cm⁻¹": {"r²SCAN": 401, "HSE06": 404, "PBEsol": 387, "RPBE": 394}, "methods'_range_as_%_of_their_mean": 4.1}, "bonds_by_method_Å": {"mean from S#1 to Si#2, Si#4 and Si#3": {"r²SCAN": 2.194, "HSE06": 2.196, "PBEsol": 2.202, "RPBE": 2.198}}, "host_crystal": {"primitive_cell_Å": ["3.0779 0.0000 0.0000", "-1.5390 2.6655 0.0000", "0.0000 0.0000 10.0772"], "supercell_matrices": {"96 sites": [[4, 2, 0], [-2, 2, 0], [1, 2, 1]]}}, "run_times": ["r²SCAN relaxation, force constants and local modes, in VASP, in the small cell (96 atoms): 890 s on 16 vCPUs (AMD EPYC).", "HSE06 relaxation and displacements, in VASP, in the small cell, begun again by direct minimisation as density mixing had failed (96 atoms): 5,076 s on 32 vCPUs (Intel Xeon).", "PBEsol relaxation and displacements, in VASP, in the small cell (96 atoms): 292 s on 16 vCPUs (Intel Xeon).", "RPBE relaxation and displacements, in VASP, in the small cell (96 atoms): 381 s on 16 vCPUs (Intel Xeon).", "r²SCAN single point at another spin, in VASP, in the small cell (96 atoms): 207 s on 16 vCPUs (Intel Xeon)."]}